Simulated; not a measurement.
{"property": "segregation of a dopant, solute or vacancy to a planar fault", "host": "AlN", "host_structure": "wurtzite", "fault": "prismatic stacking fault on (1 1 -2 0), with a shift of 1/2[1 -1 0 1]", "guest": "interstitial Na, at a charge of +1", "series": ["Interstitials at the prismatic stacking fault on (1 1 -2 0), with a shift of 1/2[1 -1 0 1] in wurtzite AlN"], "definition": "A segregation energy is that of the cell with the guest at a site, less that with it at the reference, 11.8 Å from the fault's middle. A negative one means that the fault binds the guest. The cell has a uniform background of opposite charge, and no free carriers. The record is for this charge alone, which needn't be the stable one.", "method": "r²SCAN, with plane waves and PAW, in a fixed periodic cell of 240 sites, in which the faults lie 23 Å apart and the guest 10.0 Å from its images. The learned potential PET-MAD, which knows no charge, relaxed 51 starts, in the empty spheres and bonds near the fault and far from it. r²SCAN relaxed every atom from 24 starts, among them the potential's lowest forms, shaken and without symmetry. The plane waves faded out smoothly about a cutoff of 510 eV, with Gaussian smearing of 0.01 eV, and energies are taken to zero width. The k-mesh was 2×2×1, shifted off Γ. The DFT code's search for lower electronic states ran on each final structure, and included magnetic ones. HSE06 and PBEsol repeated the main sites as single points on r²SCAN's structures, at 480 and 480 eV. The structures were scaled by 1.002 for PBEsol, which brings the pure host to that functional's own volume. There is no spin–orbit coupling, and no vibration or temperature. Neighbours are listed out to 2.30 Å, or to 1.22 times the nearest one's distance if that is more.", "known_errors": "No segregation energy has been checked against a measurement. Wider or longer cells moved ten guests' energies by 0.003 eV (3%) on average, and at most by 0.019. A search with about three times the starts, and harder shakes, changed one of 32 cases drawn at random by over 0.01 eV: an interstitial H, by 0.08. None of those guests had a lone pair.", "segregation_energy_on_the_lowest_site_found_in_the_fault's_own_layers_eV": {"r2SCAN": -3.188, "HSE06": -3.167, "PBEsol": -3.102}, "agreement": "The methods agree on the sign. They span 0.086, or 3% of their mean size.", "sites": [{"height_ang": 0.0, "segregation_energy_eV": {"r2SCAN": -3.188, "HSE06": -3.167, "PBEsol": -3.102}, "r2SCAN": {"neighbours_ang": "2 N at 2.241, 2 Al at 2.426, 2 N at 2.433, 2 Al at 2.688, 2 N at 2.721", "bader_charge_e": 0.8, "gap_on_a_mesh_that_misses_the_band_edges_eV": 5.03}}, {"height_ang": -1.52, "segregation_energy_eV": {"r2SCAN": -2.416}, "r2SCAN": {"neighbours_ang": "2 N at 2.271, 1 N at 2.390, 1 N at 2.404, 2 Al at 2.455, 2 Al at 2.646, 1 N at 2.689, 1 N at 2.726, 1 Al at 2.736, 1 Al at 2.768", "bader_charge_e": 0.8, "gap_on_a_mesh_that_misses_the_band_edges_eV": 4.99}}, {"height_ang": 2.39, "segregation_energy_eV": {"r2SCAN": -0.086}, "r2SCAN": {"neighbours_ang": "1 N at 2.105, 2 N at 2.117, 2 Al at 2.210, 1 Al at 2.223, 1 N at 2.271, 1 N at 2.283, 1 N at 2.306, 1 Al at 2.516, 1 Al at 2.529, 1 Al at 2.540", "bader_charge_e": 0.76, "gap_on_a_mesh_that_misses_the_band_edges_eV": 4.89}}, {"height_ang": -3.99, "segregation_energy_eV": {"r2SCAN": 0.04}, "r2SCAN": {"neighbours_ang": "2 N at 2.095, 1 N at 2.104, 1 Al at 2.195, 1 Al at 2.201, 1 Al at 2.208, 1 N at 2.281, 1 N at 2.290, 1 N at 2.304, 2 Al at 2.514, 1 Al at 2.518", "bader_charge_e": 0.76, "gap_on_a_mesh_that_misses_the_band_edges_eV": 5.06}}, {"height_ang": 5.53, "segregation_energy_eV": {"r2SCAN": 0.016}, "r2SCAN": {"neighbours_ang": "2 N at 2.098, 1 N at 2.103, 3 Al at 2.203, 1 N at 2.286, 2 N at 2.296, 3 Al at 2.514", "bader_charge_e": 0.76, "gap_on_a_mesh_that_misses_the_band_edges_eV": 5.1}}, {"height_ang": 10.19, "segregation_energy_eV": {"r2SCAN": 0.001}, "r2SCAN": {"neighbours_ang": "3 N at 2.100, 3 Al at 2.204, 1 N at 2.287, 2 N at 2.295, 3 Al at 2.515", "bader_charge_e": 0.76, "gap_on_a_mesh_that_misses_the_band_edges_eV": 5.18}}, {"height_ang": 11.75, "role": "the reference", "stands_at_eV": 0.0, "r2SCAN": {"neighbours_ang": "3 N at 2.100, 3 Al at 2.205, 1 N at 2.288, 2 N at 2.295, 3 Al at 2.515", "bader_charge_e": 0.76, "gap_on_a_mesh_that_misses_the_band_edges_eV": 5.2}}], "clean_fault_r2SCAN": {"energy_mJ_per_m2": 1136, "expansion_along_the_normal_ang": 0.19, "volume_for_each_site_ang3": 10.49}, "perfect_crystal_r2SCAN": {"space_group": "P6_3mc (186)", "unstrained_cell_to_which_the_indices_refer": {"a_ang": 3.107, "b_ang": 3.107, "c_ang": 4.979, "alpha": 90.0, "beta": 90.0, "gamma": 120.0}, "bulk_modulus_at_fixed_shape_and_sites_GPa": 211, "unstrained_gap_eV": 4.91}, "structures_r2SCAN": {"about": "The atoms are those nearest the guest, in Å from it, with z along the fault's normal.", "cell_ang": [[9.958, 0.0, 0.0], [0.0, 10.763, 0.0], [-2.489, 0.0, 23.493]], "at_a_height_of_0.0_ang": ["Na 0.000 0.000 0.000", "N -0.987 -1.797 -0.905", "N -0.987 1.797 0.904", "Al 0.949 -1.995 -1.002", "Al 0.949 1.995 1.002", "N 1.464 -1.745 0.854", "N 1.464 1.745 -0.854", "Al -1.646 1.911 -0.930", "Al -1.646 -1.911 0.930", "N -0.992 0.901 -2.368", "N -0.992 -0.901 2.368", "Al 0.917 0.897 -2.439", "Al 0.917 -0.897 2.439", "N 1.477 0.916 2.415", "N 1.476 -0.916 -2.415", "Al -1.608 -0.898 -2.423", "Al -1.608 0.898 2.423"], "at_the_reference": ["Na 0.000 0.000 0.000", "N -1.033 -1.827 0.000", "N -1.032 0.914 1.584", "N -1.032 0.914 -1.584", "Al 0.969 -1.979 0.000", "Al 0.970 0.984 -1.718", "Al 0.970 0.984 1.718", "N 1.445 1.773 0.000", "N 1.443 -0.895 1.544", "N 1.443 -0.895 -1.544", "Al -1.687 1.861 0.000", "Al -1.686 -0.932 1.619", "Al -1.686 -0.932 -1.619"]}, "run_times": ["r²SCAN relaxation of the perfect crystal, in the DFT code (4 atoms): 10 s on 8 vCPUs (AMD EPYC).", "a search of a boundary's structures on the learned potential PET-MAD (60 atoms): 63 s on 16 vCPUs (AMD EPYC).", "r²SCAN relaxation of a fault, with single points of it and of the perfect crystal, in the DFT code (60 atoms): 410 s on 16 vCPUs (AMD EPYC).", "a search of a guest's sites and forms on the learned potential PET-MAD (240 atoms): 643 s on 16 vCPUs (AMD EPYC).", "r²SCAN runs of the wide cell without a guest, in the DFT code, 2 runs (240 atoms): 13 to 88 s each on 16 vCPUs (AMD EPYC).", "r²SCAN relaxation and single point of a guest at one site, in the DFT code, 24 runs (241 atoms): 154 to 668 s each on 16 vCPUs (AMD EPYC, Intel Xeon).", "HSE06 single points on r²SCAN's structures, in the DFT code (241 atoms): 945 s on 32 vCPUs (Intel Xeon).", "PBEsol search for the perfect crystal's volume, in the DFT code (4 atoms): 4 s on 8 vCPUs (AMD EPYC).", "PBEsol single points on r²SCAN's structures, in the DFT code, 2 runs (241 atoms): 117 to 221 s each on 16 vCPUs (Intel Xeon)."]}